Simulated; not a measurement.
{"material": "Pm-3m NiAl(110) on P-4m2 AlInAs₂(100) [zincblende (110)]", "family": "metals on semiconductors and insulators", "design": {"substrate": "AlInAs2", "film": "NiAl", "fit": 1}, "method": "One abrupt interface between two stoichiometric slabs in vacuum, at 0 K, with the film strained to the substrate. Indices are on the axes of each space group's standard setting. Each crystal was relaxed beforehand in r²SCAN+rVV10 in VASP. The learned potential PET-MAD ranked its faces and endings, and with D3 chose the arrangement, and but for magnetic metals and some other magnets set the film's thinning and inner displacements and each slab's far face, which DFT holds as they are. r²SCAN+rVV10 in our DFT code (PAW, 480 eV, dipole correction) relaxed up to 6 Å on each side of the interface, and the same atoms of each slab alone, for up to three pairs of endings. The values are those of the pair with the highest work of separation less the cost of its two cuts, which is the potential's less what the bare slabs gain in DFT. Band edges are those of the unstrained bulk crystals in HSE06, plus any spin–orbit shift from r²SCAN in VASP, lined up by the atoms' potentials in each slab's middle, and followed to the interface along any field there.", "check_against_measurements": {"summary": "The barriers were compared with published measurements on 249 pairs, whatever face was measured and with a pair's two barriers related by its measured gap, and were 0.45 eV off for electrons and 0.53 for holes (root mean square), with the largest misses on wide gaps. Their differences between two substrates under one metal beat predicting none, though for electrons only narrowly without the gaps of over 5 eV, but those between two metals on one substrate didn't: they were 0.44 eV off against 0.38, though 70% of those measured at 0.2 eV or more had the right sign. The works were compared with those of 62 pairs, mostly from liquid drops on ceramics or glass and then raised by 28% (the median by which the solid metals' calculated surface energies exceed their liquids' measured surface tensions), and were 0.76 J/m² too high on average, most of all on nitrides, SiC and diamond, and their differences were worse than predicting none (1.04 against 0.54 J/m²). The dipole is unchecked. Where two metals' barriers were calculated to differ by 0.65 eV or more, the measured difference was typically a third of that, so a ranking of metals is the calculation's, and may not hold in real contacts. The 25 electron barriers that were calculated at 0.6 eV or less, with 1.5 eV or more for holes, were 0.5 eV too low on average. About a fifth of the library was added after this comparison: most of its magnets, ordered alloys and semimetals, every crystal of over 24 atoms, and those with Pr, Nd or a noble gas. Eleven electron barriers with those metals, seven of them Cr's, were then 0.77 eV off, or 0.43 without Cr on BN, which was 2.2 eV too low. Three more were stopped unfinished.", "properties": {"electron barrier": {"bar": "missed, with an error in a change of substrate of 0.63 eV, against a bar of 0.40 and 1.31 for predicting no change", "least_change_taken_as_resolved": "0.65 eV"}, "hole barrier": {"bar": "missed, with an error in a change of substrate of 0.80 eV, against a bar of 0.40 and 1.71 for predicting no change", "least_change_taken_as_resolved": "0.8 eV"}}, "failed": {"a barrier's change between two metals on one substrate": "an error of 0.44 eV, against a bar of 0.40 and 0.38 for predicting no change", "work of separation": "an error in a change of 1.04 J/m², against a bar of 0.45 and 0.54 for predicting no change"}}, "known_limit": "Against measurements of liquid metals on crystals with a gap, this method's works of separation did worse than predicting no change. They are those of ideal, clean faces, and can be many times the measured ones, above all on diamond, SiC and nitrides.", "warnings": ["Under this face, AlInAs₂'s ordered cell has planes with unlike shares of In and Al, where a random alloy's are alike. So its bare levels and the values belong to this ordering and ending, and needn't be the alloy's.", "AlInAs₂ is a small ordered cell, which stands for a crystal whose mixed atoms are usually disordered. Its gap and band edges may differ from a random one's by a few tenths of an eV.", "Nothing tests how far the two crystals would react in time, or whether this interface could be grown. Other faces, endings or oxygen contents can give very different values."], "substrate": {"formula": "AlInAs2", "space_group": "P-4m2", "lattice_lengths_A": [4.14, 4.14, 5.898], "face": "(100)", "cells_in_the_ending": 1, "outer_planes_before_relaxing": "AlAs, InAs at 2.1 Å", "on_the_relaxed_bare_face": "each element's outermost atom lies at a depth of 0.0 Å for As, 0.8 Å for Al and 2.2 Å for In", "hse06_gap_eV": 1.4, "r2scan_rvv10_gap_without_spin_orbit_coupling_eV": 1.22, "spin_orbit_coupling_included": true, "bare_ionisation_energy_eV": 5.45, "bare_electron_affinity_eV": 4.05}, "film": {"formula": "NiAl", "space_group": "Pm-3m", "lattice_lengths_A": [2.857, 2.857, 2.857], "face": "(110)", "cells_in_the_ending": 1, "outer_planes_before_relaxing": "NiAl, NiAl at 2.0 Å", "on_the_relaxed_bare_face": "each element's outermost atom lies at a depth of 0.0 Å for Al and 0.2 Å for Ni", "note": "The lattice lengths are the unstrained crystal's, and the bare levels the strained film's.", "bare_work_function_eV": 4.95}, "fit": "2 cells of NiAl(110) on 1 of AlInAs₂(100), with [1-10] along [010], in 24.4 Å² and 48 atoms; the film is strained by +3.2% and +2.5% in the plane and −1.5% along its normal", "values": {"electron_barrier_eV": 0.42, "hole_barrier_eV": 0.97, "work_of_separation_J_per_m2": 1.68, "shortest_distance_across_A": 2.44, "interface_dipole_eV": 0.48}, "standard_errors": {}, "definitions": {"electron_barrier_eV": "The substrate's conduction edge less the Fermi level.", "hole_barrier_eV": "The Fermi level less the substrate's valence edge.", "work_of_separation_J_per_m2": "The energy to part the interface into two relaxed slabs, with the film still strained.", "shortest_distance_across_A": "The shortest distance between an atom of the substrate and one of the film.", "interface_dipole_eV": "How far joining raises the film's levels against the substrate's, from where a common vacuum level puts them."}, "search": ["the learned potential PET-MAD, with D3's dispersion, relaxed 32 placings of 2 pairs of endings, and has a work of separation of 1.68 J/m² for this one", "AlInAs₂ ends, before relaxing and in one cell of its face, in AlAs, InAs at 2.1 Å", "NiAl ends, before relaxing and in one cell of its face, in NiAl, NiAl at 2.0 Å", "AlInAs₂'s indices are on its ordered cell's axes, and its (100) is the (110) face of its parent zincblende"], "other_endings": ["in the same DFT with AlInAs₂ ending in InAs, AlAs at 2.1 Å, which ranks 0.16 J/m² behind: electron barrier 0.50 eV, hole barrier 0.89 eV, dipole +0.51 eV and work of separation 1.52 J/m², with a bare ionisation energy of 5.33 eV for AlInAs₂ and Al–As nearest across (its joined cell's furthest atom, of In, moved 0.23 Å)"], "bonding": "shortest distance across 2.44 Å (Ni–Al, the film's atom first); contacts within 1.17 times their covalent radii and 0.7 Å of both atoms' shortest: Ni–Al 8.2 per nm² at 2.44–2.56 Å, Al–As 8.2 per nm² at 2.57–2.71 Å, Ni–As 4.1 per nm² at 2.63 Å, Al–Al 4.1 per nm² at 2.71 Å", "structure": {"cell_A": [[4.14, 0.0, 0.0], [0.0, 5.898, 0.0], [0.0, 0.0, 48.0]], "symbols": "In As Al As In As Al As In As Al As In As Al As In As Al As In As Al As Ni Al Ni Al Ni Al Ni Al Ni Al Ni Al Ni Al Ni Al Ni Al Ni Al Ni Al Ni Al", "substrate_atoms": 24, "positions_from_the_learned_potential_A": [[4.14, 5.46, 7.18], [2.07, 4.08, 6.53], [2.07, 2.95, 8.71], [0.0, 1.6, 8.77], [0.0, 5.88, 10.87], [2.07, 4.27, 10.83], [2.07, 2.95, 12.91], [0.0, 1.6, 12.91], [0.0, 0.0, 14.98], [2.07, 4.3, 14.98], [2.07, 2.95, 17.05], [0.0, 1.6, 17.05], [0.0, 0.0, 19.12], [2.07, 4.3, 19.12], [2.07, 2.95, 21.19], [0.0, 1.6, 21.19], [0.0, 0.0, 23.26], [2.07, 4.3, 23.26], [2.06, 2.94, 25.31], [4.13, 1.61, 25.34], [0.01, 5.86, 27.36], [2.08, 4.29, 27.39], [1.96, 3.19, 29.58], [0.0, 1.59, 29.45], [3.71, 1.55, 41.35], [1.64, 3.02, 41.47], [1.64, 1.55, 39.42], [3.71, 3.02, 39.47], [3.7, 1.55, 37.48], [1.63, 3.02, 37.47], [1.64, 1.54, 35.51], [3.7, 3.01, 35.49], [3.65, 1.52, 33.48], [1.62, 2.99, 33.54], [1.52, 1.55, 31.53], [3.74, 3.11, 31.61], [3.71, 4.5, 41.35], [1.64, 0.07, 41.47], [1.64, 4.5, 39.42], [3.71, 0.07, 39.47], [3.7, 4.5, 37.48], [1.63, 0.07, 37.47], [1.62, 4.5, 35.49], [3.7, 0.09, 35.51], [3.73, 4.53, 33.56], [1.62, 0.09, 33.5], [1.71, 4.43, 31.62], [3.71, 0.0, 31.45]], "relaxed_positions_A": [[4.14, 5.46, 7.18], [2.07, 4.08, 6.53], [2.07, 2.95, 8.71], [0.0, 1.6, 8.77], [0.0, 5.88, 10.87], [2.07, 4.27, 10.83], [2.07, 2.95, 12.91], [0.0, 1.6, 12.91], [0.0, 0.0, 14.98], [2.07, 4.3, 14.98], [2.07, 2.95, 17.05], [0.0, 1.6, 17.05], [0.0, 0.0, 19.12], [2.07, 4.3, 19.12], [2.07, 2.95, 21.19], [0.0, 1.6, 21.19], [0.0, 0.0, 23.26], [2.07, 4.3, 23.26], [2.05, 2.93, 25.32], [4.12, 1.59, 25.34], [-0.0, 5.85, 27.37], [2.06, 4.27, 27.4], [1.96, 3.13, 29.59], [0.0, 1.55, 29.46], [3.7, 1.57, 41.39], [1.63, 3.05, 41.51], [1.63, 1.57, 39.46], [3.7, 3.05, 39.51], [3.69, 1.57, 37.52], [1.62, 3.05, 37.51], [1.66, 1.57, 35.53], [3.71, 3.03, 35.53], [3.68, 1.55, 33.51], [1.64, 3.02, 33.58], [1.54, 1.6, 31.59], [3.74, 3.11, 31.63], [3.7, 4.52, 41.39], [1.63, 0.1, 41.51], [1.63, 4.52, 39.46], [3.7, 0.1, 39.51], [3.69, 4.52, 37.52], [1.62, 0.1, 37.51], [1.64, 4.54, 35.5], [3.71, 0.11, 35.54], [3.74, 4.55, 33.57], [1.64, 0.11, 33.51], [1.7, 4.43, 31.63], [3.7, 0.04, 31.49]], "largest_force_eV_per_A": 0.015}, "run_times": ["structure search with the learned potential PET-MAD and D3 (48 atoms): 64 s on 16 vCPUs (Intel Xeon).", "r²SCAN+rVV10 potentials and edges of a bulk crystal in our DFT code (4 atoms): 4 s on 16 vCPUs (AMD EPYC).", "HSE06 band edges of a bulk crystal in our DFT code (4 atoms): 7 s on 16 vCPUs (AMD EPYC).", "r²SCAN+rVV10 relaxation of a slab in our DFT code, 5 runs (24 to 48 atoms): 30 to 195 s each on 16 vCPUs (AMD EPYC, Intel Xeon).", "r²SCAN+rVV10 single point of a slab in our DFT code, 5 runs (24 to 48 atoms): 27 to 290 s each on 16 vCPUs (Intel Xeon)."]}